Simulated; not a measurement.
{"material": "I4/mmm La₂O₂Te(102) on Amm2 BaTiO₃(100)", "family": "junctions of semiconductors and insulators", "design": {"substrate": "BaTiO3 Amm2", "film": "La2O2Te", "fit": 1}, "method": "One abrupt interface between two stoichiometric slabs in vacuum, at 0 K, with the film strained to the substrate. Indices are on the axes of each space group's standard setting. Each crystal was relaxed beforehand in r²SCAN+rVV10 in VASP. The learned potential PET-MAD ranked its faces and endings, and with D3 chose the arrangement, and but for magnetic metals and some other magnets set the film's thinning and inner displacements and each slab's far face, which DFT holds as they are. r²SCAN+rVV10 in our DFT code (PAW, 480 eV, dipole correction) relaxed up to 6 Å on each side of the interface, and the same atoms of each slab alone, for up to three pairs of endings. The values are those of the pair with the highest work of separation less the cost of its two cuts, which is the potential's less what the bare slabs gain in DFT. Band edges are those of the unstrained bulk crystals in HSE06, plus any spin–orbit shift from r²SCAN in VASP, lined up by the atoms' potentials in each slab's middle, and followed to the interface along any field there.", "check_against_measurements": {"summary": "The valence offsets were compared with published measurements on 103 pairs, whatever face was measured, and the conduction offsets on 40, many of them derived from measured gaps. They were 0.91 and 0.93 eV off (root mean square). Half of the valence offsets were within 0.38 eV, but 19 missed by over 1 eV, and the worst by 3.9 eV. Sorted afterwards, those with a face that is said to be made neutral by a partly filled plane, or with a warning of a field, did no better than predicting no change, and those with a gap of over 6 eV were about 1.2 eV off. The work and the dipole are unchecked. About a fifth of the library was added after this comparison: most of its magnets, ordered alloys and semimetals, every crystal of over 24 atoms, and those with Pr, Nd or a noble gas.", "properties": {"valence offset": {"bar": "missed, with a mean error in a change of 0.92 eV, against a bar of 0.35 and 1.76 for predicting no change", "least_change_taken_as_resolved": "0.95 eV"}, "conduction offset": {"bar": "missed, with a mean error in a change of 0.70 eV, against a bar of 0.35 and 1.42 for predicting no change", "least_change_taken_as_resolved": "0.95 eV"}}}, "known_limit": "Our DFT code often warns that a k-mesh, which is shifted off Γ, lacks the crystal's symmetry. For 107 bulk crystals with that warning, the HSE06 gaps were within 0.1 eV of VASP's. Its effect on the slabs is untested.", "warnings": ["Nothing tests how far the two crystals would react in time, or whether this interface could be grown. Other faces, endings or oxygen contents can give very different values."], "substrate": {"formula": "BaTiO3", "space_group": "Amm2", "lattice_lengths_A": [3.972, 5.668, 5.683], "face": "(100)", "cells_in_the_ending": 1, "outer_planes_before_relaxing": "TiO₂, BaO at 2.0 Å", "on_the_relaxed_bare_face": "each element's outermost atom lies at a depth of 0.0 Å for O, 0.1 Å for Ti and 1.9 Å for Ba", "hse06_gap_eV": 3.52, "r2scan_rvv10_gap_without_spin_orbit_coupling_eV": 2.44, "spin_orbit_coupling_included": true, "bare_ionisation_energy_eV": 7.51, "bare_electron_affinity_eV": 3.99}, "film": {"formula": "La2O2Te", "space_group": "I4/mmm", "lattice_lengths_A": [4.113, 4.113, 13.07], "face": "(102)", "cells_in_the_ending": 1, "outer_planes_before_relaxing": "La, O₂Te at 0.6 Å, La at 1.3 Å, La at 1.7 Å", "on_the_relaxed_bare_face": "each element's outermost atom lies at a depth of 0.0 Å for La, 0.4 Å for O and 0.5 Å for Te", "note": "The lattice lengths are the unstrained crystal's, and the bare levels the strained film's.", "hse06_gap_eV": 2.62, "r2scan_rvv10_gap_without_spin_orbit_coupling_eV": 2.46, "spin_orbit_coupling_included": true, "bare_ionisation_energy_eV": 3.74, "bare_electron_affinity_eV": 1.12}, "fit": "1 cell of La₂O₂Te(102) on 4 of BaTiO₃(100), with [010] along [011], in 64.4 Å² and 155 atoms; the film is strained by +4.0% and −2.4% in the plane and −0.5% along its normal", "values": {"valence_offset_eV": 2.62, "conduction_offset_eV": 1.72, "work_of_separation_J_per_m2": 1.69, "shortest_distance_across_A": 1.87, "interface_dipole_eV": -1.15, "alignment": "staggered (type II), with the lower conduction edge in BaTiO₃ and the higher valence edge in La₂O₂Te"}, "standard_errors": {}, "definitions": {"valence_offset_eV": "The film's valence edge less the substrate's.", "conduction_offset_eV": "The film's conduction edge less the substrate's.", "work_of_separation_J_per_m2": "The energy to part the interface into two relaxed slabs, with the film still strained.", "shortest_distance_across_A": "The shortest distance between an atom of the substrate and one of the film.", "interface_dipole_eV": "How far joining raises the film's levels against the substrate's, from where a common vacuum level puts them."}, "search": ["the learned potential PET-MAD, with D3's dispersion, relaxed 32 placings of 2 pairs of endings, and has a work of separation of 1.74 J/m² for this one", "BaTiO₃ ends, before relaxing and in one cell of its face, in TiO₂, BaO at 2.0 Å", "La₂O₂Te ends, before relaxing and in one cell of its face, in La, O₂Te at 0.6 Å, La at 1.3 Å, La at 1.7 Å"], "other_endings": ["in the same DFT with BaTiO₃ ending in BaO, TiO₂ at 2.0 Å, which ranks 0.98 J/m² behind: valence offset +1.25 eV, conduction offset +0.35 eV, dipole +1.08 eV and work of separation 0.72 J/m², with a bare ionisation energy of 3.91 eV for BaTiO₃ and La–O nearest across (its joined cell's furthest atom, of La, moved 0.76 Å)"], "bonding": "shortest distance across 1.87 Å (O–Ti, the film's atom first); contacts within 1.17 times their covalent radii and 0.7 Å of both atoms' shortest: O–Ti 3.1 per nm² at 1.87–1.94 Å, La–O 9.3 per nm² at 2.39–2.82 Å, Te–Ti 1.6 per nm² at 2.83 Å", "structure": {"cell_A": [[4.013, 0.0, 0.0], [0.042, 16.054, 0.0], [0.0, 0.0, 51.2]], "symbols": "Ba O Ti O O Ba O Ti O O Ba O Ti O O Ba O Ti O O Ba O Ti O O Ba O Ti O O Ba O Ti O O Ba O Ti O O Ba O Ti O O Ba O Ti O O Ba O Ti O O Ba O Ti O O Ba O Ti O O Ba O Ti O O Ba O Ti O O Ba O Ti O O Ba O Ti O O Ba O Ti O O Ba O Ti O O Ba O Ti O O La O O Te La La O O Te La La O O Te La La O O Te La La O O Te La La O O Te La La O O Te La La O O Te La La O O Te La La O O Te La La O O Te La", "substrate_atoms": 100, "positions_from_the_learned_potential_A": [[0.05, 16.05, 6.8], [2.07, 2.06, 6.75], [1.98, 1.97, 8.64], [2.05, 0.07, 8.66], [0.07, 2.05, 8.66], [0.01, 0.0, 10.69], [2.07, 2.06, 10.68], [1.97, 1.97, 12.65], [2.06, 0.08, 12.65], [0.09, 2.06, 12.65], [0.01, 0.01, 14.64], [2.07, 2.06, 14.64], [1.97, 1.97, 16.63], [2.06, 0.08, 16.63], [0.09, 2.06, 16.63], [0.01, 0.01, 18.61], [2.07, 2.06, 18.61], [1.96, 1.96, 20.54], [2.06, 0.1, 20.6], [0.1, 2.08, 20.58], [0.06, 16.02, 22.52], [2.09, 2.12, 22.52], [1.95, 2.07, 24.39], [2.09, 0.19, 24.54], [0.12, 2.02, 24.5], [0.02, 4.01, 6.8], [2.08, 6.08, 6.75], [1.99, 5.99, 8.64], [2.06, 4.08, 8.66], [0.08, 6.06, 8.66], [0.02, 4.02, 10.69], [2.08, 6.08, 10.68], [1.98, 5.98, 12.65], [2.07, 4.09, 12.65], [0.1, 6.07, 12.65], [0.02, 4.02, 14.64], [2.08, 6.08, 14.64], [1.98, 5.98, 16.63], [2.07, 4.09, 16.63], [0.1, 6.07, 16.63], [0.02, 4.02, 18.61], [2.08, 6.08, 18.61], [1.98, 6.01, 20.57], [2.08, 4.16, 20.61], [0.12, 6.11, 20.63], [0.02, 4.08, 22.58], [2.08, 6.17, 22.69], [1.99, 5.94, 24.63], [2.09, 4.11, 24.52], [0.13, 6.0, 24.75], [0.03, 8.02, 6.8], [2.09, 10.09, 6.75], [2.01, 10.0, 8.64], [2.07, 8.1, 8.66], [0.09, 10.07, 8.66], [0.03, 8.03, 10.69], [2.09, 10.09, 10.68], [1.99, 9.99, 12.65], [2.08, 8.11, 12.65], [0.11, 10.08, 12.65], [0.03, 8.03, 14.64], [2.09, 10.09, 14.64], [1.99, 9.99, 16.63], [2.08, 8.11, 16.63], [0.11, 10.08, 16.63], [0.03, 8.03, 18.61], [2.09, 10.09, 18.61], [1.97, 9.97, 20.54], [2.09, 8.11, 20.6], [0.13, 10.06, 20.61], [0.02, 8.02, 22.71], [2.09, 10.02, 22.61], [1.94, 10.05, 24.45], [2.13, 8.26, 24.95], [0.15, 10.14, 24.55], [0.04, 12.04, 6.8], [2.1, 14.1, 6.75], [2.02, 14.01, 8.64], [2.08, 12.11, 8.66], [0.1, 14.09, 8.66], [0.04, 12.04, 10.69], [2.1, 14.1, 10.68], [2.0, 14.01, 12.65], [2.09, 12.12, 12.65], [0.12, 14.1, 12.65], [0.04, 12.05, 14.64], [2.1, 14.1, 14.64], [2.0, 14.01, 16.63], [2.09, 12.12, 16.63], [0.12, 14.1, 16.63], [0.04, 12.05, 18.61], [2.1, 14.1, 18.61], [2.0, 13.97, 20.6], [2.1, 12.09, 20.6], [0.13, 14.08, 20.59], [0.05, 12.05, 22.59], [2.11, 14.06, 22.57], [2.09, 13.81, 24.62], [2.13, 12.05, 24.61], [0.12, 14.11, 24.51], [0.12, 15.81, 44.45], [2.11, 9.15, 43.84], [2.08, 0.77, 44.08], [2.12, 13.15, 43.97], [0.1, 10.14, 43.28], [2.11, 7.0, 42.77], [0.08, 0.03, 42.23], [0.1, 8.06, 42.18], [0.1, 4.14, 42.24], [2.08, 1.13, 41.68], [0.12, 13.92, 41.13], [2.11, 6.98, 40.48], [2.12, 15.03, 40.51], [2.12, 10.98, 40.52], [0.1, 8.0, 39.77], [2.11, 4.78, 39.45], [0.12, 13.87, 38.8], [0.1, 5.87, 38.78], [0.09, 1.84, 38.78], [2.13, 14.9, 38.12], [0.12, 11.72, 37.72], [2.1, 4.7, 37.07], [2.12, 12.76, 37.05], [2.11, 8.73, 37.05], [0.1, 5.74, 36.39], [2.1, 2.55, 35.99], [0.11, 11.59, 35.34], [0.09, 3.6, 35.32], [0.12, 15.62, 35.32], [2.12, 12.63, 34.66], [0.11, 9.44, 34.26], [2.1, 2.42, 33.6], [2.12, 10.48, 33.59], [2.11, 6.45, 33.59], [0.09, 3.46, 32.93], [2.09, 0.28, 32.53], [0.11, 9.31, 31.87], [0.09, 1.32, 31.85], [0.12, 13.34, 31.86], [2.11, 10.38, 31.17], [0.11, 7.22, 30.7], [2.09, 0.1, 30.18], [2.11, 8.24, 30.03], [2.1, 4.33, 30.18], [0.09, 1.2, 29.59], [2.12, 14.06, 28.85], [0.1, 7.13, 28.24], [0.12, 15.18, 28.38], [0.11, 11.05, 28.35], [2.11, 8.21, 27.59], [0.09, 4.99, 27.19], [2.12, 14.4, 26.43], [2.11, 5.97, 26.61], [2.1, 2.24, 27.22], [0.1, 15.88, 26.11]], "relaxed_positions_A": [[0.05, 16.05, 6.8], [2.07, 2.06, 6.75], [1.98, 1.97, 8.64], [2.05, 0.07, 8.66], [0.07, 2.05, 8.66], [0.01, 0.0, 10.69], [2.07, 2.06, 10.68], [1.97, 1.97, 12.65], [2.06, 0.08, 12.65], [0.09, 2.06, 12.65], [0.01, 0.01, 14.64], [2.07, 2.06, 14.64], [1.97, 1.97, 16.63], [2.06, 0.08, 16.63], [0.09, 2.06, 16.63], [0.01, 0.01, 18.61], [2.07, 2.06, 18.61], [1.96, 1.97, 20.56], [2.06, 0.1, 20.6], [0.1, 2.07, 20.58], [0.05, 16.02, 22.53], [2.09, 2.11, 22.53], [1.94, 2.07, 24.41], [2.08, 0.18, 24.55], [0.11, 2.0, 24.51], [0.02, 4.01, 6.8], [2.08, 6.08, 6.75], [1.99, 5.99, 8.64], [2.06, 4.08, 8.66], [0.08, 6.06, 8.66], [0.02, 4.02, 10.69], [2.08, 6.08, 10.68], [1.98, 5.98, 12.65], [2.07, 4.09, 12.65], [0.1, 6.07, 12.65], [0.02, 4.02, 14.64], [2.08, 6.08, 14.64], [1.98, 5.98, 16.63], [2.07, 4.09, 16.63], [0.1, 6.07, 16.63], [0.02, 4.02, 18.61], [2.08, 6.08, 18.61], [1.97, 6.0, 20.62], [2.07, 4.14, 20.61], [0.11, 6.09, 20.62], [0.01, 4.09, 22.61], [2.08, 6.16, 22.64], [1.97, 5.96, 24.67], [2.08, 4.11, 24.51], [0.13, 6.0, 24.73], [0.03, 8.02, 6.8], [2.09, 10.09, 6.75], [2.01, 10.0, 8.64], [2.07, 8.1, 8.66], [0.09, 10.07, 8.66], [0.03, 8.03, 10.69], [2.09, 10.09, 10.68], [1.99, 9.99, 12.65], [2.08, 8.11, 12.65], [0.11, 10.08, 12.65], [0.03, 8.03, 14.64], [2.09, 10.09, 14.64], [1.99, 9.99, 16.63], [2.08, 8.11, 16.63], [0.11, 10.08, 16.63], [0.03, 8.03, 18.61], [2.09, 10.09, 18.61], [1.97, 9.97, 20.56], [2.09, 8.11, 20.59], [0.12, 10.06, 20.6], [0.02, 8.01, 22.72], [2.09, 10.01, 22.6], [1.94, 10.03, 24.45], [2.12, 8.22, 24.9], [0.15, 10.11, 24.52], [0.04, 12.04, 6.8], [2.1, 14.1, 6.75], [2.02, 14.01, 8.64], [2.08, 12.11, 8.66], [0.1, 14.09, 8.66], [0.04, 12.04, 10.69], [2.1, 14.1, 10.68], [2.0, 14.01, 12.65], [2.09, 12.12, 12.65], [0.12, 14.1, 12.65], [0.04, 12.05, 14.64], [2.1, 14.1, 14.64], [2.0, 14.01, 16.63], [2.09, 12.12, 16.63], [0.12, 14.1, 16.63], [0.04, 12.05, 18.61], [2.1, 14.1, 18.61], [2.0, 13.97, 20.62], [2.09, 12.09, 20.6], [0.13, 14.08, 20.58], [0.05, 12.04, 22.6], [2.1, 14.06, 22.55], [2.09, 13.81, 24.64], [2.12, 12.04, 24.58], [0.11, 14.11, 24.5], [0.11, 15.84, 44.51], [2.1, 9.17, 43.9], [2.08, 0.79, 44.14], [2.12, 13.17, 44.02], [0.1, 10.17, 43.34], [2.1, 7.02, 42.83], [0.07, 0.06, 42.29], [0.1, 8.08, 42.24], [0.1, 4.17, 42.3], [2.08, 1.16, 41.74], [0.12, 13.94, 41.19], [2.1, 7.01, 40.53], [2.12, 15.05, 40.56], [2.11, 11.0, 40.57], [0.1, 8.03, 39.82], [2.1, 4.81, 39.51], [0.12, 13.89, 38.85], [0.09, 5.9, 38.84], [0.08, 1.86, 38.84], [2.12, 14.93, 38.18], [0.11, 11.74, 37.78], [2.1, 4.73, 37.12], [2.12, 12.78, 37.1], [2.11, 8.75, 37.11], [0.09, 5.76, 36.45], [2.09, 2.58, 36.04], [0.11, 11.61, 35.39], [0.09, 3.62, 35.37], [0.12, 15.64, 35.38], [2.12, 12.65, 34.71], [0.11, 9.47, 34.31], [2.09, 2.45, 33.66], [2.11, 10.51, 33.64], [2.1, 6.48, 33.65], [0.09, 3.49, 32.98], [2.09, 0.3, 32.58], [0.1, 9.34, 31.93], [0.08, 1.34, 31.91], [0.11, 13.36, 31.92], [2.11, 10.41, 31.22], [0.1, 7.23, 30.81], [2.08, 0.09, 30.21], [2.11, 8.25, 30.1], [2.1, 4.36, 30.22], [0.08, 1.19, 29.63], [2.12, 14.03, 28.91], [0.1, 7.14, 28.29], [0.11, 15.16, 28.4], [0.11, 11.04, 28.39], [2.11, 8.25, 27.71], [0.09, 5.01, 27.3], [2.11, 14.37, 26.43], [2.1, 5.98, 26.61], [2.1, 2.26, 27.23], [0.1, 15.86, 26.12]], "largest_force_eV_per_A": 0.047}, "run_times": ["structure search with the learned potential PET-MAD and D3 (155 atoms): 454 s on 16 vCPUs (AMD EPYC).", "r²SCAN+rVV10 potentials and edges of a bulk crystal in our DFT code, 2 runs (5 atoms): 6 to 17 s each on 16 vCPUs (AMD EPYC, Intel Xeon).", "HSE06 band edges of a bulk crystal in our DFT code, 2 runs (5 atoms): 17 to 19 s each on 16 vCPUs (Intel Xeon).", "r²SCAN+rVV10 relaxation of a slab in our DFT code, 5 runs (55 to 155 atoms): 88 to 862 s each on 16 vCPUs (Intel Xeon).", "r²SCAN+rVV10 single point of a slab in our DFT code, 5 runs (55 to 155 atoms): 60 to 587 s each on 16 vCPUs (Intel Xeon)."]}